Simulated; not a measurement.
{"formula": "Lu5Sn3O", "space_group": "P6_3/mcm", "property": "Bader charges", "method": {"name": "r²SCAN, with Bader's analysis of the density", "program": "our DFT code", "known_error": "In our tests on over 100 crystals, our DFT code's and VASP's mean charges of an element differed by 0.01 e in the median, and by about 0.3 e at most, in perchlorates, where our DFT code's match a calculation with all the electrons."}, "notes": ["Sites are numbered by element in the order of the structure's list, and are given only where an element's atoms differ by 0.05 e or more.", "A Bader charge is not an oxidation state: in a salt it's usually smaller, and in an alloy it also counts how the atoms share the space.", "Our own script averages the atoms' charges, and gives any maximum of the density on a bond between two like atoms of a non-metal or metalloid to those atoms.", "Electrons between the atoms, as in an electride, count as an atom's unless the density has a maximum there.", "The values leave out spin–orbit coupling."], "caution": "The crystal's structure or ground state is in some doubt; see the notes after the results.", "structure": {"cell": {"a": 8.658, "c": 6.198}, "sites": [["Lu", "4d", "1/3", "2/3", 0], ["Lu", "6g", 0.2245, 0, 0.25], ["Sn", "6g", 0.6023, 0, 0.25], ["O", "2b", 0, 0, 0]], "relaxed_in": "r²SCAN", "starting_structure": "a guess, made by putting other elements into a known structure and scaling its cell"}, "values": {"mean_charges_e": {"Lu": 1.51, "Sn": -2.0, "O": -1.52}, "charges_of_unlike_sites_e": {"Lu1": 1.33, "Lu2": 1.62}, "mean_basin_volumes_Å3": {"Lu": 16.1, "Sn": 35.6, "O": 13.7}}, "ground_state": {"method": "r²SCAN", "program": "our DFT code", "energy_above_hull_meV_per_atom": 26, "magnetic_order": "none"}, "notes_on_the_results": {"notes": ["The remaining notes are on the crystal's structure and ground state.", "The crystal lies 26 meV per atom above another structure of this formula, one built by analogy with a form of Ce₅Pb₃O, in space group I4/mcm."]}, "run_times": {"this_property": ["Our DFT code, r²SCAN single point with Bader charges (18 atoms, 288 k-points): 42 s on 16 vCPUs (Intel Xeon)."]}}